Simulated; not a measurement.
{"film": "amorphous InGaZnO₄ (cooled at 3 K/ps)", "defect": "an oxygen vacancy", "series": "Oxygen vacancies in amorphous InGaZnO₄ (cooled at 3 K/ps), from site to site", "method": "Plane-wave PAW DFT in our DFT code, at the one k-point (¼, ¼, ¼) and at the film's own fixed lattice. r²SCAN found the structures, with the middle of a smooth cutoff at 330 eV in the searches and then at 540 eV. HSE06, DD-PBE0 and HISS are single points at those structures, at 510 eV. DD-PBE0 has 1/ε∞ = 0.275 of exact exchange, by the film's calculated ε∞, and HISS is a double range-separated hybrid. An even number of electrons was relaxed without spin, and then tested for a lower magnetic state in r²SCAN, but in the hybrids only at saddles with a narrow gap. \"HSE06, relaxed\" is no single point, but has each structure converged again in HSE06. At each charge DFT relaxed starting structures about the site, and for a full shell that stayed there a learned potential proposed more. The lowest form at the site was taken, which needn't be the lowest in the cell. Where hops were searched, it then settled, step by step, into any lower minimum that it reaches with its electrons kept, either over less than 0.2 eV or, if that minimum is no hop away, by a way no higher than its lowest hop. Values are for the settled form unless they say otherwise. A vacancy lies at that O site of the perfect film which is left over when all O are matched to those by the least movement, so it can move while trapped electrons stay on some of the same metals. An ionised one often settles at another site, and its main level then includes that move. Annealing, which wasn't done, would let an ionised one find lower sites and the glass close up further about it, and so raise its levels. A hop moves an O or H by over 1.5 Å to another site, or changes what an H is bonded to. It keeps any trapped electrons at every minimum and saddle on its way, and in r²SCAN has a barrier back of at least 0.15 eV. Its barrier is r²SCAN's highest saddle over the start, with no zero-point energy or correction for images. Where it has several, those within 0.1 eV of that one were tested too, and some lower ones, as where its prefactor is large. Its rate adds the waiting time over any of them that lengthens the wait by a quarter or more in some method. An untested one may still be the slowest. A rate is along that one way, and counts no time in any minimum but the start. A hop's end may fall further. A single hop may be undone, so these aren't the activation energies of diffusion. Climbing-image nudged elastic bands (NEBs) ran towards the likeliest neighbouring minima. A saddle was sought at each hump, and any that converged was relaxed down both sides, until saddles, or NEBs with no hump, joined the two ends, or a few rounds had run. The lowest hops found are given, with each sort of end in turn. Rates are from harmonic transition-state theory with quantum modes and no thermal expansion, times Skodje and Truhlar's tunnelling factor for a parabolic barrier. A prefactor is one saddle's rate divided by exp(−barrier/kT), so it includes the zero-point energy, which the barrier leaves out. Every method's rate has r²SCAN's prefactor, in which any other mode within 15 cm⁻¹ of zero counts as 15. The modes are the whole cell's, at the lower cutoff. Structures and charges are r²SCAN's. In, Ga and Zn count as bonded to O within 2.65, 2.35 and 2.5 Å, and to H within 2.45, 2.2 and 2.25. A bond to O is broken or made if it passes that by 0.15 Å on both sides. Coordinates are in Å from the O, the vacant site, the H or the middle of two H.", "film's_making": "The film is modelled by 8 cubic, periodic and stoichiometric cells of 168 atoms, with no surface and no hydrogen of their own. A learned potential cooled each from a melt, at 3 K/ps from 1,900 to 700 K, at no pressure. r²SCAN relaxed the cells to zero pressure, though a cube keeps a shear stress of about 1 GPa, and aged them: it put a vacancy (neutral, and +2) or a proton at each O, or a hydride beside each metal atom, relaxed, undid that and relaxed again, and kept any form that was over 0.04 eV lower with no O–O or metal–metal bond. A wider search can still find lower ones. A sputtered or ALD film isn't made so, and its structure may differ.", "known_errors": "At 34 sites r²SCAN's search was repeated with twice the effort and another seed. Of their 50 lowest barriers, 37 stayed within 0.05 eV. The rest moved by a median of 24%, and three several-fold, mostly as the defect began in another form. At the full cutoff and with opposite finite differences, 12 hops' r²SCAN prefactors moved by 0.08 of a decade (root mean square; 20%), but the harmonic approximation itself wasn't tested. Converged again in cells eight times as large, in r²SCAN at the lower cutoff, 61 barriers moved by 0.10 eV (root mean square; 12% of their mean), and most where the defect rearranges the film widely. Nine more had saddles whose filled level lay over r²SCAN's conduction edge or within 0.3 eV of it, and at least four of those ionised. Even with their electrons kept at the defect, the nine fell by 25% on average (17% in HSE06 at those structures), and two by over 75%. At the same structures, 31 r²SCAN barriers differed in VASP by 0.05 eV (root mean square; 6%). Against the RPA at the same structures, 36 barriers of defects with H were on average 12% lower in r²SCAN, and 7 to 8% in HSE06 and DD-PBE0, while HISS's scattered by 12%. For 24 of bare vacancies, the root mean square difference was 5% in HSE06 and DD-PBE0, 10% in r²SCAN and 14% in HISS. ", "lab_check": "We found no measured barrier or rate that is known to be this defect's, so these values are unchecked. Models of films' anneals and transistors' drift that were built on like calculations have missed their tests against measurements.", "cell": {"atoms": "In24 Ga24 Zn24 O96", "side_Å": 12.88, "film's_density_g/cm³": 5.88}, "site": "cell 5, site 112 (In2GaZn), an O that was chosen at random, apart from its cell's others", "charges": [{"charge": "+2", "start": {"vacant_O_site_in_the_perfect_film,_which_isn't_the_chosen_one": {"its_metals_(and_how_many_O_each_has)": "Zn at 2.04 Å (5 O), In at 2.04 Å (5 O), Ga at 2.18 Å (5 O), In at 2.19 Å (6 O)", "Bader_charge_e": -1.3, "electron's_potential_energy_over_the_mean_at_O_eV": 0.44}}, "search": "21 relaxations at neighbouring places, 43 NEBs and 41 saddles", "hops": [{"hop": "the vacancy moves", "saddles_on_the_way": 2, "film's_change": {"furthest_move": "O by 1.63 Å", "move_over_0.5_Å": "5 O and 1 In", "bonds_broken": "5 In–O", "bonds_made": "4 In–O, 1 Ga–O and 2 Zn–O"}, "saddle": {"its_unstable_mode_moves_most": "O", "moving_O's_metals": "Ga at 1.83 Å (4 O), Zn at 1.95 Å (4 O), In at 2.09 Å (5 O)", "atoms_within_3.5_Å_of_the_moving_O_xyz": "O 0.00 0.00 0.00; Ga -1.36 -0.78 -0.94; Zn 0.21 -1.39 1.34; In 1.43 1.47 0.40; O -1.02 -2.36 0.08; O 2.42 0.73 -1.31; O -0.12 2.83 0.48; O -1.13 -0.25 -2.72; O 2.01 0.67 2.26; In 2.67 -1.32 -0.96; O -2.44 0.36 2.02; O 1.79 -2.54 0.81; In -1.92 2.20 1.33; O -3.15 -0.49 -0.76; O 0.05 -1.23 3.19", "imaginary_wavenumber_cm⁻¹": 90}, "end": {"metals_about_the_emptied_site": "In2Ga"}, "end_over_the_start_eV": {"r²SCAN": -0.09, "HSE06": -0.07, "DD-PBE0": -0.06, "HISS": 0.02, "HSE06, relaxed": -0.07}, "barrier_eV": {"r²SCAN": 0.43, "HSE06": 0.45, "DD-PBE0": 0.46, "HISS": 0.51, "HSE06, relaxed": 0.45}, "barrier's_range_across_methods": {"eV": 0.08, "percent_of_their_mean": 17}, "zero-point_change_eV": -0.03, "rates": {"100 °C": {"prefactor_THz": 53.0, "log10_of_the_rate_per_second": {"r²SCAN": 7.9, "HSE06": 7.6, "DD-PBE0": 7.5, "HISS": 6.9, "HSE06, relaxed": 7.7}, "range_in_decades": 1.0}, "250 °C": {"prefactor_THz": 52.0, "log10_of_the_rate_per_second": {"r²SCAN": 9.5, "HSE06": 9.4, "DD-PBE0": 9.3, "HISS": 8.8, "HSE06, relaxed": 9.4}, "range_in_decades": 0.7}, "400 °C": {"prefactor_THz": 51.0, "log10_of_the_rate_per_second": {"r²SCAN": 10.5, "HSE06": 10.3, "DD-PBE0": 10.3, "HISS": 9.9, "HSE06, relaxed": 10.4}, "range_in_decades": 0.6}}}, {"hop": "the vacancy moves", "saddles_on_the_way": 2, "film's_change": {"furthest_move": "O by 2.33 Å", "move_over_0.5_Å": "4 O, 1 Zn and 2 Ga", "bonds_broken": "2 In–O, 3 Ga–O and 3 Zn–O", "bonds_made": "2 In–O, 3 Ga–O and 4 Zn–O"}, "saddle": {"its_unstable_mode_moves_most": "O", "moving_O's_metals": "Ga at 1.84 Å (5 O), Zn at 1.86 Å (4 O), In at 2.22 Å (5 O)", "atoms_within_3.5_Å_of_the_moving_O_xyz": "O 0.00 0.00 0.00; Ga -0.78 0.59 -1.55; Zn 0.07 -1.60 0.94; In -0.66 1.80 1.12; O 0.13 2.38 -0.79; O -2.59 1.27 0.73; O -1.58 -1.19 -2.31; O 0.57 1.50 2.70; O -0.52 -3.14 -0.27; Zn 3.15 -0.08 -0.50; O -1.71 -2.04 1.80; O -0.06 0.70 -3.25; O 1.72 -2.46 1.54; O -2.31 1.76 -1.86", "imaginary_wavenumber_cm⁻¹": 55}, "end": {"metals_about_the_emptied_site": "Ga2Zn2"}, "end_over_the_start_eV": {"r²SCAN": 1.08, "HSE06": 1.13, "DD-PBE0": 1.13, "HISS": 1.2}, "barrier_eV": {"r²SCAN": 1.24, "HSE06": 1.24, "DD-PBE0": 1.24, "HISS": 1.31, "HSE06, relaxed": 1.25}, "barrier's_range_across_methods": {"eV": 0.07, "percent_of_their_mean": 5}, "zero-point_change_eV": -0.03, "rates": {"100 °C": {"prefactor_THz": 4.3, "log10_of_the_rate_per_second": {"r²SCAN": -4.2, "HSE06": -4.1, "DD-PBE0": -4.2, "HISS": -5.0, "HSE06, relaxed": -4.2}, "range_in_decades": 0.9}, "250 °C": {"prefactor_THz": 3.9, "log10_of_the_rate_per_second": {"r²SCAN": 0.6, "HSE06": 0.6, "DD-PBE0": 0.6, "HISS": 0.0, "HSE06, relaxed": 0.6}, "range_in_decades": 0.6}, "400 °C": {"prefactor_THz": 3.8, "log10_of_the_rate_per_second": {"r²SCAN": 3.3, "HSE06": 3.3, "DD-PBE0": 3.3, "HISS": 2.8, "HSE06, relaxed": 3.2}, "range_in_decades": 0.5}}, "notes": ["At the end, relaxing in HSE06 led to another structure, with a move of 0.7 Å, so that has no value."]}, {"hop": "the vacancy moves", "saddles_on_the_way": 6, "film's_change": {"furthest_move": "O by 3.66 Å", "move_over_0.5_Å": "8 O, 1 In and 1 Zn", "bonds_broken": "5 In–O and 7 Zn–O", "bonds_made": "5 In–O, 1 Ga–O and 5 Zn–O"}, "saddle": {"its_unstable_mode_moves_most": "O", "moving_O's_metals": "Zn at 1.88 Å (4 O), Zn at 1.94 Å (4 O), Zn at 2.02 Å (4 O)", "atoms_within_3.5_Å_of_the_moving_O_xyz": "O 0.00 0.00 0.00; Zn -0.79 -1.23 -1.18; Zn 0.71 -1.05 1.47; Zn -0.18 1.62 1.18; O -0.01 0.45 2.87; In -0.06 1.55 -2.56; O -0.17 -0.60 -2.95; O -1.87 2.24 0.78; Zn 2.31 1.97 -0.23; O 2.34 -1.83 0.79; Zn -2.83 0.55 1.09; O 1.61 2.28 1.57; O 0.36 -2.92 -1.44; Ga 2.15 -2.52 -0.95", "imaginary_wavenumber_cm⁻¹": 33}, "end": {"metals_about_the_emptied_site": "Zn4"}, "end_over_the_start_eV": {"r²SCAN": 1.03, "HSE06": 1.11, "DD-PBE0": 1.13, "HISS": 1.21, "HSE06, relaxed": 1.09}, "barrier_eV": {"r²SCAN": 1.27, "HSE06": 1.36, "DD-PBE0": 1.39, "HISS": 1.49, "HSE06, relaxed": 1.33}, "barrier's_range_across_methods": {"eV": 0.23, "percent_of_their_mean": 16}, "zero-point_change_eV": -0.01, "rates": {"100 °C": {"prefactor_THz": 4.1, "log10_of_the_rate_per_second": {"r²SCAN": -4.5, "HSE06": -5.8, "DD-PBE0": -6.1, "HISS": -7.6, "HSE06, relaxed": -5.4}, "range_in_decades": 3.0}, "250 °C": {"prefactor_THz": 4.0, "log10_of_the_rate_per_second": {"r²SCAN": 0.4, "HSE06": -0.5, "DD-PBE0": -0.8, "HISS": -1.8, "HSE06, relaxed": -0.2}, "range_in_decades": 2.2}, "400 °C": {"prefactor_THz": 3.9, "log10_of_the_rate_per_second": {"r²SCAN": 3.1, "HSE06": 2.4, "DD-PBE0": 2.2, "HISS": 1.4, "HSE06, relaxed": 2.6}, "range_in_decades": 1.7}}}]}, {"charge": "0", "start": {"vacant_O_site_in_the_perfect_film": {"its_metals_(and_how_many_O_each_has)": "Zn at 1.96 Å (5 O), Ga at 2.02 Å (6 O), In at 2.19 Å (6 O), In at 2.26 Å (5 O)", "Bader_charge_e": -1.29, "electron's_potential_energy_over_the_mean_at_O_eV": -0.13}, "trapped_electrons": {"of_the_highest_filled_level": "In with 5 O has 20% (and gains 0.64 e), Zn with 3 O has 19% (and gains 0.47 e)", "closest_of_those_metals": "In–Zn at 2.65 Å, against 3.49 in the perfect film"}}, "search": "15 relaxations at neighbouring places, 21 NEBs and 26 saddles", "ionising": "It can give electrons to the conduction band. In r²SCAN the lowest such way found has its top 0.34 eV over the start. That is only an upper bound, and has no rate, since the band lies well over its true edge at this k-point. That way is lower than any hop that was found at this charge, so in r²SCAN it would probably ionise first.", "hops": [{"hop": "the vacancy moves", "saddles_on_the_way": 3, "at_the_highest": "a rearrangement on the way", "film's_change": {"furthest_move": "O by 3.28 Å", "move_over_0.5_Å": "5 O, 2 Zn, 2 Ga and 2 In", "bonds_broken": "2 In–O, 4 Ga–O and 3 Zn–O", "bonds_made": "1 In–O, 3 Ga–O and 4 Zn–O"}, "saddle": {"its_unstable_mode_moves_most": "O", "moving_O's_metals": "Ga at 1.88 Å (4 O), Zn at 2.09 Å (5 O), In at 2.18 Å (4 O), Zn at 2.38 Å (4 O)", "atoms_within_3.5_Å_of_the_moving_O_xyz": "O 0.00 0.00 0.00; Ga -0.75 -0.17 1.71; Zn -0.29 -1.77 -1.07; In -0.94 1.87 -0.61; Zn 1.98 1.27 0.38; O 1.86 0.48 2.18; O -2.56 -0.48 1.37; O -0.28 -1.85 2.39; O 2.66 0.95 -1.41; Zn 0.83 -2.83 1.14; O -0.46 1.69 -2.74; O 1.33 -2.88 -0.81; O -2.94 1.32 -0.65; O 0.08 -1.14 -3.12; O -1.28 -3.08 0.20", "imaginary_wavenumber_cm⁻¹": 66}, "end": {"trapped_electrons": {"in_a_bond_whose_level_is_mixed_with_r²SCAN's_highest_valence_state,_or_lies_under_it": "In with 4 O (and gains 0.65 e), Ga with 3 O (and gains 0.53 e)", "closest_of_those_metals": "In–Ga at 2.67 Å, against 3.17 in the perfect film"}, "metals_about_the_emptied_site": "InGaZn"}, "end_over_the_start_eV": {"r²SCAN": -0.69, "HSE06": -0.83, "DD-PBE0": -0.88, "HISS": -1.08, "HSE06, relaxed": -0.79}, "barrier_eV": {"r²SCAN": 0.69, "HSE06": 0.78, "DD-PBE0": 0.89, "HISS": 1.06, "HSE06, relaxed": 0.85}, "barrier's_range_across_methods": {"eV": 0.37, "percent_of_their_mean": 43}, "zero-point_change_eV": 0.01, "other_saddles_that_slow_it": [{"over_r²SCAN's_highest_eV": {"r²SCAN": 0.0, "HSE06": -0.24, "DD-PBE0": -0.37, "HISS": -0.68}, "imaginary_wavenumber_cm⁻¹": 85, "zero-point_change_eV": 0.1, "prefactor_THz": {"100 °C": 0.011, "250 °C": 0.018, "400 °C": 0.022}}], "rates": {"100 °C": {"prefactor_THz": 1.1, "log10_of_the_rate_per_second": {"DD-PBE0": 0.1}}, "250 °C": {"prefactor_THz": 1.2, "log10_of_the_rate_per_second": {"DD-PBE0": 3.5}}, "400 °C": {"prefactor_THz": 1.3, "log10_of_the_rate_per_second": {"DD-PBE0": 5.4}}}, "notes": ["At the saddle, in r²SCAN, HSE06, HISS and relaxed HSE06, the highest filled level lies over the conduction edge or within 0.3 eV of it, so in a larger cell the band may take its electrons.", "At the saddle, the program warns of gap_may_close in relaxed HSE06.", "Its rates count the other saddle given too, while the barrier and the prefactor beside them are those of r²SCAN's highest alone. A height over it is from single points at both saddles, as the search left them, with spin tested only at a narrow gap."]}]}], "note_on_the_runs": "A run of rough relaxations has up to four, with the time of all and the steps of the longest.", "run_times": ["rough r²SCAN relaxations of a search, in our DFT code, 11 runs (167 atoms): 154 to 433 s each on 8 vCPUs (AMD EPYC).", "rough r²SCAN bands, with their saddles and descents, in our DFT code, 64 runs (167 atoms): 109 to 1,910 s each on 8 vCPUs (AMD EPYC, Intel Xeon).", "r²SCAN saddle search and single point, in our DFT code, 5 runs (167 atoms): 285 to 500 s each on 8 vCPUs (AMD EPYC).", "single points in HSE06, DD-PBE0, HISS, with the search for lower states, in our DFT code, 8 runs (167 atoms): 38 to 112 s each on one H200.", "HSE06 saddle search and single point, in our DFT code, 4 runs (167 atoms): 30 to 53 s each on one H200.", "r²SCAN relaxation and single point, in our DFT code, 4 runs (167 atoms): 208 to 321 s each on 8 vCPUs (AMD EPYC).", "HSE06 relaxation and single point, in our DFT code, 4 runs (167 atoms): 20 to 25 s each on one H200.", "the whole cell's rough r²SCAN force constants, by finite differences, in our DFT code, 6 runs (167 atoms): 148 to 218 s each on one H200.", "the whole cell's rough r²SCAN force constants, by finite differences, in our DFT code (167 atoms): 183 s on one H100.", "single points in r²SCAN, HSE06, DD-PBE0, HISS, with the search for lower states, in our DFT code, 3 runs (167 atoms): 43 to 159 s each on one H100."]}